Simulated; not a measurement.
{"material": "C2/m Ni₃Sn₄(001) on Pn-3m Cu₂O(110)", "family": "metals on semiconductors and insulators", "design": {"substrate": "Cu2O", "film": "Ni3Sn4", "fit": 1}, "method": "One abrupt interface between two stoichiometric slabs in vacuum, at 0 K, with the film strained to the substrate. Indices are on the axes of each space group's standard setting. Each crystal was relaxed beforehand in r²SCAN+rVV10 in VASP. The learned potential PET-MAD ranked its faces and endings, and with D3 chose the arrangement, and but for magnetic metals and some other magnets set the film's thinning and inner displacements and each slab's far face, which DFT holds as they are. r²SCAN+rVV10 in our DFT code (PAW, 480 eV, dipole correction) relaxed up to 6 Å on each side of the interface, and the same atoms of each slab alone, for up to three pairs of endings. The values are those of the pair with the highest work of separation less the cost of its two cuts, which is the potential's less what the bare slabs gain in DFT. That pair's bare substrate is then looked up in a table, made once beforehand, of the slabs that this library's calculations relaxed for the same cut of that face. The lowest in the same cell and on the same k-mesh is taken, unless one on another mesh, or in a smaller cell that tiles this one, is clearly lower. Any with more paired anions is passed over. The table's slab is run as it stands, in this cell and on this k-mesh, and here it's 0.12 J/m² lower than the search's own. So the work of separation, the substrate's bare levels and the dipole are that slab's. The bare film is the search's own, and may not be its lowest. The field that carries the joined cell's band edges to the interface is still fitted with the search's own slab. Band edges are those of the unstrained bulk crystals in HSE06, plus any spin–orbit shift, lined up by the atoms' potentials in each slab's middle, and followed to the interface along any field there. The spin–orbit shifts of Cu₂O are from r²SCAN in VASP.", "check_against_measurements": {"summary": "The barriers were compared with published measurements on 249 pairs, whatever face was measured and with a pair's two barriers related by its measured gap, and were 0.45 eV off for electrons and 0.53 for holes (root mean square), with the largest misses on wide gaps. Their differences between two substrates under one metal beat predicting none, though for electrons only narrowly without the gaps of over 5 eV, but those between two metals on one substrate didn't: they were 0.44 eV off against 0.38, though 70% of those measured at 0.2 eV or more had the right sign. The works were compared with those of 62 pairs, mostly from liquid drops on ceramics or glass and then raised by 28% (the median by which the solid metals' calculated surface energies exceed their liquids' measured surface tensions), and were 0.76 J/m² too high on average, most of all on nitrides, SiC and diamond, and their differences were worse than predicting none (1.04 against 0.54 J/m²). The dipole is unchecked. Where two metals' barriers were calculated to differ by 0.65 eV or more, the measured difference was typically a third of that, so a ranking of metals is the calculation's, and may not hold in real contacts. The 25 electron barriers that were calculated at 0.6 eV or less, with 1.5 eV or more for holes, were 0.5 eV too low on average. About a fifth of the library was added after this comparison: most of its magnets, ordered alloys and semimetals, every crystal of over 24 atoms, and those with Pr, Nd or a noble gas. Eleven electron barriers with those metals, seven of them Cr's, were then 0.77 eV off, or 0.43 without Cr on BN, which was 2.2 eV too low. Three more were stopped unfinished.", "properties": {"electron barrier": {"bar": "missed, with an error in a change of substrate of 0.63 eV, against a bar of 0.40 and 1.31 for predicting no change", "least_change_taken_as_resolved": "0.65 eV"}, "hole barrier": {"bar": "missed, with an error in a change of substrate of 0.80 eV, against a bar of 0.40 and 1.71 for predicting no change", "least_change_taken_as_resolved": "0.8 eV"}}, "failed": {"a barrier's change between two metals on one substrate": "an error of 0.44 eV, against a bar of 0.40 and 0.38 for predicting no change", "work of separation": "an error in a change of 1.04 J/m², against a bar of 0.45 and 0.54 for predicting no change"}}, "known_limit": "Against measurements of liquid metals on crystals with a gap, this method's works of separation did worse than predicting no change. They are those of ideal, clean faces, and can be many times the measured ones, above all on diamond, SiC and nitrides.", "warnings": ["Nothing tests how far the two crystals would react in time, or whether this interface could be grown. Other faces, endings or oxygen contents can give very different values."], "caution": "Some of these results are doubtful; see the notes after them.", "substrate": {"formula": "Cu2O", "space_group": "Pn-3m", "lattice_lengths_A": [4.24, 4.24, 4.24], "face": "(110)", "cells_in_the_ending": 1, "outer_planes_before_relaxing": "Cu, Cu₂O₂ at 1.5 Å, Cu₂ at 3.0 Å (the cut goes through a plane of Cu₂, and leaves it partly filled, with Cu)", "on_the_relaxed_bare_face": "each element's outermost atom lies at a depth of 0.0 Å for O and 0.6 Å for Cu", "hse06_gap_eV": 1.95, "r2scan_rvv10_gap_without_spin_orbit_coupling_eV": 0.79, "spin_orbit_coupling_included": true, "bare_ionisation_energy_eV": null, "bare_electron_affinity_eV": null}, "film": {"formula": "Ni3Sn4", "space_group": "C2/m", "lattice_lengths_A": [12.135, 4.041, 5.201], "face": "(001)", "cells_in_the_ending": 1, "outer_planes_before_relaxing": "NiSn, Sn at 0.7 Å, Ni at 1.7 Å, Sn at 2.6 Å", "on_the_relaxed_bare_face": "each element's outermost atom lies at a depth of 0.0 Å for Sn and 0.1 Å for Ni", "note": "The lattice lengths are the unstrained crystal's, and the bare levels the strained film's.", "bare_work_function_eV": 4.39}, "fit": "2 cells of Ni₃Sn₄(001) on 2 of Cu₂O(110), with [010] along [001], in 50.8 Å² and 138 atoms; the film is strained by +4.9% and −1.2% in the plane and −1.5% along its normal", "values": {"electron_barrier_eV": 0.93, "hole_barrier_eV": 1.03, "work_of_separation_J_per_m2": 1.68, "shortest_distance_across_A": 2.04, "interface_dipole_eV": null}, "standard_errors": {}, "definitions": {"electron_barrier_eV": "The substrate's conduction edge less the Fermi level.", "hole_barrier_eV": "The Fermi level less the substrate's valence edge.", "work_of_separation_J_per_m2": "The energy to part the interface into two relaxed slabs, with the film still strained.", "shortest_distance_across_A": "The shortest distance between an atom of the substrate and one of the film.", "interface_dipole_eV": "How far joining raises the film's levels against the substrate's, from where a common vacuum level puts them."}, "search": ["the learned potential PET-MAD, with D3's dispersion, relaxed 32 placings, and has a work of separation of 1.98 J/m² for this one, against its own bare slabs", "Cu₂O ends, before relaxing and in one cell of its face, in Cu, Cu₂O₂ at 1.5 Å, Cu₂ at 3.0 Å (the cut goes through a plane of Cu₂, and leaves it partly filled, with Cu)", "Ni₃Sn₄ ends, before relaxing and in one cell of its face, in NiSn, Sn at 0.7 Å, Ni at 1.7 Å, Sn at 2.6 Å"], "other_endings": [], "bonding": "shortest distance across 2.04 Å (Ni–O, the film's atom first); contacts within 1.17 times their covalent radii and 0.7 Å of both atoms' shortest: Ni–O 2.0 per nm² at 2.04 Å, Ni–Cu 7.9 per nm² at 2.39–2.71 Å, Sn–Cu 15.7 per nm² at 2.56–3.00 Å", "structure": {"cell_A": [[4.24, 0.0, 0.0], [0.0, 11.992, 0.0], [0.0, 0.0, 50.4]], "symbols": "Cu Cu Cu O O Cu Cu Cu Cu O O Cu Cu Cu Cu O O Cu Cu Cu Cu O O Cu Cu Cu Cu O O Cu Cu Cu Cu O O Cu Cu Cu Cu O O Cu Cu Cu Cu O O Cu Cu Cu Cu O O Cu Cu Cu Cu O O Cu Cu Cu Cu O O Cu Cu Cu Cu O O Cu Cu Cu Cu O O Cu Cu Cu Cu O O Cu Cu Cu Cu O O Cu Cu Cu Cu O O Cu Ni Sn Sn Ni Sn Sn Ni Ni Sn Sn Ni Sn Sn Ni Ni Sn Sn Ni Sn Sn Ni Ni Sn Sn Ni Sn Sn Ni Ni Sn Sn Ni Sn Sn Ni Ni Sn Sn Ni Sn Sn Ni", "substrate_atoms": 96, "positions_from_the_learned_potential_A": [[1.82, 3.0, 6.83], [3.36, 4.6, 7.64], [3.36, 1.41, 7.64], [0.05, 3.0, 7.48], [2.24, 0.0, 7.51], [1.14, 0.0, 8.95], [0.92, 3.0, 9.14], [3.24, 1.52, 10.5], [3.24, 4.49, 10.49], [0.05, 0.01, 10.45], [2.15, 3.0, 10.52], [1.06, 3.0, 11.98], [1.06, 0.0, 11.98], [3.18, 4.5, 13.48], [3.18, 1.5, 13.48], [0.0, 3.0, 13.48], [2.12, 0.0, 13.48], [1.06, 0.0, 14.97], [1.06, 3.0, 14.97], [3.18, 1.5, 16.47], [3.18, 4.5, 16.47], [0.0, 0.0, 16.47], [2.12, 3.0, 16.47], [1.06, 3.0, 17.97], [1.06, 0.0, 17.97], [3.18, 4.5, 19.47], [3.18, 1.5, 19.47], [0.0, 3.0, 19.47], [2.12, 0.0, 19.47], [1.06, 0.0, 20.97], [1.06, 3.0, 20.97], [3.18, 1.5, 22.47], [3.18, 4.5, 22.47], [0.0, 0.0, 22.47], [2.12, 3.0, 22.47], [1.06, 3.0, 23.97], [1.06, 0.0, 23.97], [3.29, 4.44, 25.52], [3.3, 1.55, 25.51], [0.19, 3.0, 25.6], [2.16, 0.12, 25.43], [0.95, 11.97, 26.81], [1.21, 3.01, 27.16], [3.11, 1.39, 28.36], [3.2, 4.55, 28.32], [3.99, 11.78, 28.16], [2.29, 2.99, 28.66], [0.89, 6.86, 29.59], [1.82, 9.0, 6.83], [3.36, 10.59, 7.64], [3.36, 7.41, 7.64], [0.05, 9.0, 7.48], [2.24, 6.0, 7.51], [1.14, 6.0, 8.95], [0.92, 8.99, 9.14], [3.24, 7.51, 10.5], [3.24, 10.48, 10.49], [0.05, 6.0, 10.45], [2.15, 9.0, 10.52], [1.06, 8.99, 11.98], [1.06, 6.0, 11.98], [3.18, 10.49, 13.48], [3.18, 7.49, 13.48], [0.0, 8.99, 13.48], [2.12, 6.0, 13.48], [1.06, 6.0, 14.97], [1.06, 8.99, 14.97], [3.18, 7.49, 16.47], [3.18, 10.49, 16.47], [0.0, 6.0, 16.47], [2.12, 8.99, 16.47], [1.06, 8.99, 17.97], [1.06, 6.0, 17.97], [3.18, 10.49, 19.47], [3.18, 7.49, 19.47], [0.0, 8.99, 19.47], [2.12, 6.0, 19.47], [1.06, 6.0, 20.97], [1.06, 8.99, 20.97], [3.18, 7.49, 22.47], [3.18, 10.49, 22.47], [0.0, 6.0, 22.47], [2.12, 8.99, 22.47], [1.06, 8.99, 23.97], [1.06, 6.0, 23.97], [3.1, 10.54, 25.33], [3.11, 7.44, 25.33], [4.07, 9.0, 25.32], [2.16, 5.88, 25.42], [0.95, 6.02, 26.8], [0.65, 9.0, 26.96], [2.8, 7.63, 28.11], [2.76, 10.37, 28.14], [4.0, 6.2, 28.15], [1.55, 8.98, 28.54], [0.97, 11.52, 29.64], [0.74, 10.51, 43.5], [2.86, 8.95, 43.57], [0.74, 6.07, 43.14], [0.74, 8.38, 42.1], [0.74, 10.76, 41.07], [2.86, 7.97, 40.59], [0.74, 6.32, 40.41], [2.86, 5.96, 38.8], [2.86, 10.27, 38.68], [0.74, 7.48, 38.08], [0.74, 9.79, 37.14], [2.86, 6.11, 36.2], [2.86, 9.31, 35.6], [0.74, 7.63, 35.48], [2.87, 7.27, 33.85], [0.73, 5.61, 33.77], [0.78, 8.8, 33.17], [0.79, 11.17, 32.21], [2.92, 7.44, 31.2], [2.95, 10.53, 30.9], [0.81, 9.03, 30.65], [2.86, 4.51, 43.5], [0.74, 2.96, 43.57], [2.86, 0.07, 43.14], [2.86, 2.39, 42.1], [2.86, 4.77, 41.07], [0.74, 1.97, 40.59], [2.86, 0.33, 40.41], [0.74, 11.95, 38.8], [0.74, 4.27, 38.68], [2.86, 1.48, 38.08], [2.86, 3.79, 37.14], [0.74, 0.11, 36.2], [0.74, 3.32, 35.6], [2.86, 1.63, 35.48], [0.73, 1.28, 33.86], [2.88, 11.61, 33.76], [2.83, 2.78, 33.14], [2.83, 5.14, 32.28], [0.66, 1.56, 31.22], [0.66, 4.62, 30.82], [2.74, 3.08, 30.6]], "relaxed_positions_A": [[1.82, 3.0, 6.83], [3.36, 4.6, 7.64], [3.36, 1.41, 7.64], [0.05, 3.0, 7.48], [2.24, 0.0, 7.51], [1.14, 0.0, 8.95], [0.92, 3.0, 9.14], [3.24, 1.52, 10.5], [3.24, 4.49, 10.49], [0.05, 0.01, 10.45], [2.15, 3.0, 10.52], [1.06, 3.0, 11.98], [1.06, 0.0, 11.98], [3.18, 4.5, 13.48], [3.18, 1.5, 13.48], [0.0, 3.0, 13.48], [2.12, 0.0, 13.48], [1.06, 0.0, 14.97], [1.06, 3.0, 14.97], [3.18, 1.5, 16.47], [3.18, 4.5, 16.47], [0.0, 0.0, 16.47], [2.12, 3.0, 16.47], [1.06, 3.0, 17.97], [1.06, 0.0, 17.97], [3.18, 4.5, 19.47], [3.18, 1.5, 19.47], [0.0, 3.0, 19.47], [2.12, 0.0, 19.47], [1.06, 0.0, 20.97], [1.06, 3.0, 20.97], [3.18, 1.5, 22.47], [3.18, 4.5, 22.47], [0.0, 0.0, 22.47], [2.12, 3.0, 22.47], [1.06, 3.0, 23.97], [1.06, 0.0, 23.97], [3.35, 4.4, 25.52], [3.32, 1.56, 25.54], [0.25, 2.97, 25.63], [2.15, 0.14, 25.43], [0.97, 11.95, 26.83], [1.27, 3.0, 27.19], [3.16, 1.39, 28.42], [3.29, 4.48, 28.38], [4.0, 11.76, 28.18], [2.31, 2.97, 28.73], [0.83, 7.13, 29.61], [1.82, 9.0, 6.83], [3.36, 10.59, 7.64], [3.36, 7.41, 7.64], [0.05, 9.0, 7.48], [2.24, 6.0, 7.51], [1.14, 6.0, 8.95], [0.92, 8.99, 9.14], [3.24, 7.51, 10.5], [3.24, 10.48, 10.49], [0.05, 6.0, 10.45], [2.15, 9.0, 10.52], [1.06, 8.99, 11.98], [1.06, 6.0, 11.98], [3.18, 10.49, 13.48], [3.18, 7.49, 13.48], [0.0, 8.99, 13.48], [2.12, 6.0, 13.48], [1.06, 6.0, 14.97], [1.06, 8.99, 14.97], [3.18, 7.49, 16.47], [3.18, 10.49, 16.47], [0.0, 6.0, 16.47], [2.12, 8.99, 16.47], [1.06, 8.99, 17.97], [1.06, 6.0, 17.97], [3.18, 10.49, 19.47], [3.18, 7.49, 19.47], [0.0, 8.99, 19.47], [2.12, 6.0, 19.47], [1.06, 6.0, 20.97], [1.06, 8.99, 20.97], [3.18, 7.49, 22.47], [3.18, 10.49, 22.47], [0.0, 6.0, 22.47], [2.12, 8.99, 22.47], [1.06, 8.99, 23.97], [1.06, 6.0, 23.97], [3.08, 10.56, 25.36], [3.12, 7.43, 25.33], [4.05, 9.01, 25.3], [2.22, 5.84, 25.38], [1.07, 5.94, 26.8], [0.77, 8.95, 26.85], [2.92, 7.49, 28.08], [2.78, 10.35, 28.22], [4.15, 6.1, 28.2], [1.71, 8.84, 28.38], [0.79, 11.49, 29.8], [0.68, 10.52, 43.66], [2.8, 8.97, 43.74], [0.68, 6.08, 43.3], [0.69, 8.4, 42.27], [0.69, 10.78, 41.23], [2.81, 7.98, 40.75], [0.69, 6.34, 40.58], [2.81, 5.97, 38.97], [2.81, 10.28, 38.84], [0.69, 7.49, 38.25], [0.69, 9.8, 37.31], [2.81, 6.12, 36.36], [2.81, 9.33, 35.77], [0.69, 7.64, 35.64], [2.81, 7.26, 33.99], [0.68, 5.61, 33.92], [0.71, 8.83, 33.41], [0.7, 11.2, 32.36], [2.84, 7.47, 31.31], [2.83, 10.52, 31.01], [0.68, 9.07, 30.98], [2.8, 4.53, 43.66], [0.69, 2.97, 43.74], [2.8, 0.08, 43.3], [2.81, 2.4, 42.27], [2.81, 4.78, 41.23], [0.69, 1.98, 40.75], [2.81, 0.34, 40.58], [0.69, 11.97, 38.97], [0.69, 4.29, 38.84], [2.81, 1.5, 38.25], [2.81, 3.81, 37.31], [0.69, 0.13, 36.36], [0.69, 3.33, 35.77], [2.81, 1.65, 35.64], [0.68, 1.29, 33.99], [2.81, 11.65, 33.9], [2.79, 2.8, 33.26], [2.79, 5.18, 32.43], [0.64, 1.61, 31.33], [0.64, 4.77, 30.92], [2.72, 3.21, 30.71]], "largest_force_eV_per_A": 0.049}, "notes_on_the_results": {"warnings": ["Alone, the slab of Cu₂O has states deep in its gap, as a face that isn't fully reconstructed does. Its bare levels, the dipole and the work may therefore be far from a real surface's, and so may the line-up where the crystals hardly bond.", "The joined cell has rearranged, moving an atom of Cu in Cu₂O by 1.2 Å, and another search could end elsewhere.", "Alone, the slab of Cu₂O has rearranged, moving an atom of Cu by 2.1 Å. Its bare levels are that slab's, and the work is measured against it.", "The method joins the film to the table's slab again only where under 0.5 J/m² of work is left, so this joined cell is the search's own, and may not be the lowest. A lower one would have a higher work, and could have another line-up and dipole.", "The comparison with measurements had each search's own bare slabs and joined cell, so it doesn't test a work that is found this way."], "why_null": "Values of bare_ionisation_energy_eV, bare_electron_affinity_eV and interface_dipole_eV that aren't known to be sound are left out."}, "run_times": ["structure search with the learned potential PET-MAD and D3 (138 atoms): 458 s on 16 vCPUs (AMD EPYC).", "r²SCAN+rVV10 potentials and edges of a bulk crystal in our DFT code (6 atoms): 6 s on 16 vCPUs (AMD EPYC).", "HSE06 band edges of a bulk crystal in our DFT code (6 atoms): 9 s on 16 vCPUs (AMD EPYC).", "r²SCAN+rVV10 relaxation of a slab in our DFT code, 3 runs (42 to 138 atoms): 70 to 810 s each on 16 vCPUs (AMD EPYC, Intel Xeon).", "r²SCAN+rVV10 single point of a slab in our DFT code (138 atoms): 361 s on 60 vCPUs (Intel Xeon).", "r²SCAN+rVV10 single point of a slab in our DFT code, 2 runs (42 to 96 atoms): 67 to 167 s each on 16 vCPUs (AMD EPYC).", "r²SCAN+rVV10 single point of the table's slab in our DFT code (96 atoms): 267 s on 16 vCPUs (AMD EPYC).", "HSE06 band edges of Cu₂O, at listed points and over the zone, in our DFT code (6 atoms): 9 s on 16 vCPUs (AMD EPYC)."]}